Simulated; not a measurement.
{"formula": "Sc4Pd15In", "space_group": "P4/mmm", "property": "Bader charges", "method": {"name": "r²SCAN, with Bader's analysis of the density", "program": "our DFT code", "known_error": "In our tests on over 100 crystals, our DFT code's and VASP's mean charges of an element differed by 0.01 e in the median, and by about 0.3 e at most, in perchlorates, where our DFT code's match a calculation with all the electrons."}, "notes": ["Sites are numbered by element in the order of the structure's list, and are given only where an element's atoms differ by 0.05 e or more.", "A Bader charge is not an oxidation state: in a salt it's usually smaller, and in an alloy it also counts how the atoms share the space.", "Our own script averages the atoms' charges, and gives any maximum of the density on a bond between two like atoms of a non-metal or metalloid to those atoms.", "Electrons between the atoms, as in an electride, count as an atom's unless the density has a maximum there."], "structure": {"cell": {"a": 3.975, "c": 19.938}, "sites": [["Sc", "2g", 0, 0, 0.2005], ["Sc", "2g", 0, 0, 0.4006], ["Pd", "1c", 0.5, 0.5, 0], ["Pd", "2e", 0, 0.5, 0.5], ["Pd", "2h", 0.5, 0.5, 0.2015], ["Pd", "2h", 0.5, 0.5, 0.4002], ["Pd", "4i", 0, 0.5, 0.1019], ["Pd", "4i", 0, 0.5, 0.301], ["In", "1a", 0, 0, 0]], "relaxed_in": "r²SCAN", "starting_structure": "a guess, made by putting other elements into another crystal's structure, and relaxing or resizing it with learned potentials"}, "values": {"mean_charges_e": {"Sc": 1.66, "Pd": -0.5, "In": 0.83}, "charges_of_unlike_sites_e": {"Pd1": -0.31, "Pd2": -0.56, "Pd3": -0.54, "Pd4": -0.55, "Pd5": -0.42, "Pd6": -0.55}, "mean_basin_volumes_Å3": {"Sc": 9.9, "Pd": 17.4, "In": 14.7}}, "ground_state": {"method": "r²SCAN", "program": "our DFT code", "energy_above_hull_meV_per_atom": 3, "magnetic_order": "none"}, "run_times": {"this_property": ["Our DFT code, r²SCAN single point with Bader charges (20 atoms, 676 k-points): 26 s on 16 vCPUs (AMD EPYC)."]}}